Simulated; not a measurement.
{"formula": "Fr2RbGdCl6", "space_group": "Fm-3m", "property": "magnetocrystalline anisotropy and orbital moments", "method": {"name": "r²SCAN with spin–orbit coupling, by second variation with a local stand-in for r²SCAN's exchange–correlation kernel in the spins' response", "program": "dft", "known_error": "We haven't tested its orbital moments against measurements."}, "notes": ["These values belong to the calculated collinear order, which may well not be the real one, and another order would have others.", "The crystal and its order are cubic, so to second order in the coupling no direction is favoured. The fourth-order constant that is left isn't calculated.", "Orbital moments are means over a site's atoms, within atomic spheres, in second variation, and positive where parallel to the atom's spin.", "The finest k-mesh has 27 points, with 201 empty bands and a smearing of 0.05 eV.", "The remaining notes are on the crystal's structure and ground state.", "Nearly all the compounds of Fr from which the hull is built are copies of like elements' compounds, so a missing competing phase is likelier than usual.", "The gap of a halide in r²SCAN+rVV10 is typically 25 to 35% too narrow, by our tests.", "With spin–orbit coupling a gap in r²SCAN+rVV10 is usually too narrow, so it needn't be nearer the real one than the gap without.", "r²SCAN+rVV10 can choose the wrong magnetic order, or give one to a crystal that really has none."], "caution": "The crystal's structure or ground state is in some doubt; see the notes after the results.", "structure": {"cell": {"a": 11.393}, "sites": [["Fr", "8c", 0.25, 0.25, 0.25], ["Rb", "4a", 0, 0, 0], ["Gd", "4b", 0.5, 0.5, 0.5], ["Cl", "24e", 0.2678, 0, 0]], "relaxed_in": "r²SCAN+rVV10", "starting_structure": "a guess, made by putting other elements into another crystal's structure, with its cell estimated from like compounds, by learned potentials and a fit to DFT's volumes"}, "values": {"anisotropy_constant_MJ_per_m3": null, "spin_magnetisation_T": 0.22, "orbital_moments_μB": {"spins along a": {"Gd": 0.013}}}, "ground_state": {"method": "r²SCAN+rVV10", "program": "dft", "energy_above_hull_meV_per_atom": 25, "magnetic_order": "ferromagnetic", "kind_of_order_is_decided_in_this_method": false}, "notes_on_the_results": {"notes": ["Spin–orbit coupling is added to the collinear state by second variation. In r²SCAN the spin moments within atomic spheres are Gd 6.94 μB. Without spin–orbit coupling, and on a rough k-mesh, the gap is about 4.7 eV.", "The remaining notes are on the crystal's structure and ground state.", "The magnetic order is undecided, since the lowest states are too close to rank with confidence. The spins lie 8.1 Å or more apart and hardly couple, so they would be paramagnetic at all but the lowest temperatures."]}, "run_times": {"this_property": ["r²SCAN single point with force-theorem magnetic anisotropy (10 atoms, 3×3×3 k-mesh, spin-polarised): 60 s on 4 vCPUs (Intel Xeon)."]}}